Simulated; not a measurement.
{"film": "amorphous In–Ga–Zn oxide (In:Ga:Zn = 2:1:1)", "defect": "an oxygen vacancy", "series": "Oxygen vacancies in amorphous In–Ga–Zn oxide (In:Ga:Zn = 2:1:1), from site to site", "method": "Plane-wave PAW DFT in our DFT code, at the one k-point (¼, ¼, ¼) and at the film's own fixed lattice. r²SCAN found the structures, with the middle of a smooth cutoff at 330 eV in the searches and then at 540 eV. HSE06, DD-PBE0 and HISS are single points at those structures, at 510 eV. DD-PBE0 has 1/ε∞ = 0.267 of exact exchange, by the film's calculated ε∞, and HISS is a double range-separated hybrid. An even number of electrons was relaxed without spin, and then tested for a lower magnetic state in r²SCAN, but in the hybrids only at saddles with a narrow gap. \"HSE06, relaxed\" is no single point, but has each structure converged again in HSE06. At each charge DFT relaxed starting structures about the site, and for a full shell that stayed there a learned potential proposed more. The lowest form at the site was taken, which needn't be the lowest in the cell. Where hops were searched, it then settled, step by step, into any lower minimum that it reaches with its electrons kept, either over less than 0.2 eV or, if that minimum is no hop away, by a way no higher than its lowest hop. Values are for the settled form unless they say otherwise. A vacancy lies at that O site of the perfect film which is left over when all O are matched to those by the least movement, so it can move while trapped electrons stay on some of the same metals. An ionised one often settles at another site, and its main level then includes that move. Annealing, which wasn't done, would let an ionised one find lower sites and the glass close up further about it, and so raise its levels. A hop moves an O or H by over 1.5 Å to another site, or changes what an H is bonded to. It keeps any trapped electrons at every minimum and saddle on its way, and in r²SCAN has a barrier back of at least 0.15 eV. Its barrier is r²SCAN's highest saddle over the start, with no zero-point energy or correction for images. Where it has several, those within 0.1 eV of that one were tested too, and some lower ones, as where its prefactor is large. Its rate adds the waiting time over any of them that lengthens the wait by a quarter or more in some method. An untested one may still be the slowest. A rate is along that one way, and counts no time in any minimum but the start. A hop's end may fall further. A single hop may be undone, so these aren't the activation energies of diffusion. Climbing-image nudged elastic bands (NEBs) ran towards the likeliest neighbouring minima. A saddle was sought at each hump, and any that converged was relaxed down both sides, until saddles, or NEBs with no hump, joined the two ends, or a few rounds had run. The lowest hops found are given, with each sort of end in turn. Rates are from harmonic transition-state theory with quantum modes and no thermal expansion, times Skodje and Truhlar's tunnelling factor for a parabolic barrier. A prefactor is one saddle's rate divided by exp(−barrier/kT), so it includes the zero-point energy, which the barrier leaves out. Every method's rate has r²SCAN's prefactor, in which any other mode within 15 cm⁻¹ of zero counts as 15. The modes are the whole cell's, at the lower cutoff. Structures and charges are r²SCAN's. In, Ga and Zn count as bonded to O within 2.65, 2.35 and 2.5 Å, and to H within 2.45, 2.2 and 2.25. A bond to O is broken or made if it passes that by 0.15 Å on both sides. Coordinates are in Å from the O, the vacant site, the H or the middle of two H.", "film's_making": "The film is modelled by 8 cubic, periodic and stoichiometric cells of 171 atoms, with no surface and no hydrogen of their own. A learned potential cooled each from a melt, at 10 K/ps from 1,900 to 700 K, at no pressure. r²SCAN relaxed the cells to zero pressure, though a cube keeps a shear stress of about 1 GPa, and aged them: it put a vacancy (neutral, and +2) or a proton at each O, or a hydride beside each metal atom, relaxed, undid that and relaxed again, and kept any form that was over 0.04 eV lower with no O–O or metal–metal bond. A wider search can still find lower ones. A sputtered or ALD film isn't made so, and its structure may differ.", "known_errors": "At 34 sites r²SCAN's search was repeated with twice the effort and another seed. Of their 50 lowest barriers, 37 stayed within 0.05 eV. The rest moved by a median of 24%, and three several-fold, mostly as the defect began in another form. At the full cutoff and with opposite finite differences, 12 hops' r²SCAN prefactors moved by 0.08 of a decade (root mean square; 20%), but the harmonic approximation itself wasn't tested. Converged again in cells eight times as large, in r²SCAN at the lower cutoff, 61 barriers moved by 0.10 eV (root mean square; 12% of their mean), and most where the defect rearranges the film widely. Nine more had saddles whose filled level lay over r²SCAN's conduction edge or within 0.3 eV of it, and at least four of those ionised. Even with their electrons kept at the defect, the nine fell by 25% on average (17% in HSE06 at those structures), and two by over 75%. At the same structures, 31 r²SCAN barriers differed in VASP by 0.05 eV (root mean square; 6%). Against the RPA at the same structures, 36 barriers of defects with H were on average 12% lower in r²SCAN, and 7 to 8% in HSE06 and DD-PBE0, while HISS's scattered by 12%. For 24 of bare vacancies, the root mean square difference was 5% in HSE06 and DD-PBE0, 10% in r²SCAN and 14% in HISS. ", "lab_check": "We found no measured barrier or rate that is known to be this defect's, so these values are unchecked. Models of films' anneals and transistors' drift that were built on like calculations have missed their tests against measurements.", "cell": {"atoms": "In36 Ga18 Zn18 O99", "side_Å": 13.01, "film's_density_g/cm³": 6.1}, "site": "cell 2, site 84 (In2GaZn), an O that was chosen at random, apart from its cell's others, but its defect then led to a lower form of the cell, in which it needn't be a typical one", "charges": [{"charge": "+2", "start": {"vacant_O_site_in_the_perfect_film": {"its_metals_(and_how_many_O_each_has)": "Zn at 1.98 Å (5 O), Ga at 2.03 Å (5 O), In at 2.24 Å (6 O), In at 2.26 Å (6 O)", "Bader_charge_e": -1.3, "electron's_potential_energy_over_the_mean_at_O_eV": 0.31}}, "search": "14 relaxations at neighbouring places, 19 NEBs and 22 saddles", "hops": [{"hop": "the vacancy moves", "saddles_on_the_way": 1, "film's_change": {"furthest_move": "O by 1.92 Å", "move_over_0.5_Å": "2 O", "bonds_broken": "1 Ga–O and 1 Zn–O", "bonds_made": "2 In–O"}, "saddle": {"its_unstable_mode_moves_most": "O", "moving_O's_metals": "In at 2.01 Å (5 O), In at 2.14 Å (6 O)", "atoms_within_3.5_Å_of_the_moving_O_xyz": "O 0.00 0.00 0.00; In 1.04 1.41 -0.99; In -1.62 -1.37 -0.26; O -1.77 -0.61 1.75; Ga -1.76 1.33 1.54; O 0.42 0.28 -2.84; Zn -0.14 -0.41 2.97; O -0.29 -3.05 0.39; O 1.63 -1.08 2.49; O 2.39 2.06 0.54; In 2.83 0.31 1.63; O -1.44 2.90 0.58; Zn 1.32 -2.66 1.45; O -0.58 1.47 2.95; O -0.12 2.82 -1.95; In 0.62 -3.07 -1.54", "imaginary_wavenumber_cm⁻¹": 138}, "end": {"metals_about_the_emptied_site": "InGaZn"}, "end_over_the_start_eV": {"r²SCAN": -0.35, "HSE06": -0.41, "DD-PBE0": -0.42, "HISS": -0.52, "HSE06, relaxed": -0.42}, "barrier_eV": {"r²SCAN": 0.55, "HSE06": 0.55, "DD-PBE0": 0.55, "HISS": 0.57, "HSE06, relaxed": 0.55}, "barrier's_range_across_methods": {"eV": 0.02, "percent_of_their_mean": 4}, "zero-point_change_eV": -0.01, "rates": {"100 °C": {"prefactor_THz": 11.0, "log10_of_the_rate_per_second": {"r²SCAN": 5.6, "HSE06": 5.6, "DD-PBE0": 5.6, "HISS": 5.3, "HSE06, relaxed": 5.6}, "range_in_decades": 0.3}, "250 °C": {"prefactor_THz": 11.0, "log10_of_the_rate_per_second": {"r²SCAN": 7.7, "HSE06": 7.8, "DD-PBE0": 7.7, "HISS": 7.5, "HSE06, relaxed": 7.8}, "range_in_decades": 0.2}, "400 °C": {"prefactor_THz": 11.0, "log10_of_the_rate_per_second": {"r²SCAN": 8.9, "HSE06": 8.9, "DD-PBE0": 8.9, "HISS": 8.8, "HSE06, relaxed": 8.9}, "range_in_decades": 0.2}}}, {"hop": "the vacancy moves", "saddles_on_the_way": 1, "film's_change": {"furthest_move": "O by 2.11 Å", "move_over_0.5_Å": "6 O, 1 In and 1 Zn", "bonds_broken": "5 In–O, 1 Ga–O and 4 Zn–O", "bonds_made": "3 In–O and 1 Zn–O"}, "saddle": {"its_unstable_mode_moves_most": "O", "moving_O's_metals": "Zn at 1.88 Å (4 O), In at 2.05 Å (5 O), In at 2.48 Å (6 O)", "atoms_within_3.5_Å_of_the_moving_O_xyz": "O 0.00 0.00 0.00; Zn 0.17 1.22 1.42; In 0.01 0.97 -1.81; In -1.99 -1.36 -0.59; O -0.51 -1.28 -2.14; In 0.85 -2.35 -0.92; O -0.64 -2.64 0.54; O -1.58 2.25 1.39; O 0.69 -0.08 3.04; O 2.13 -2.16 0.81; O 1.15 2.70 -1.16; In 3.29 -0.59 -0.12; O -1.95 1.43 -2.38; O 2.43 -1.36 -2.03", "imaginary_wavenumber_cm⁻¹": 92}, "end": {"metals_about_the_emptied_site": "In3Zn"}, "end_over_the_start_eV": {"r²SCAN": 0.26, "HSE06": 0.35, "DD-PBE0": 0.37, "HISS": 0.41, "HSE06, relaxed": 0.33}, "barrier_eV": {"r²SCAN": 1.03, "HSE06": 1.19, "DD-PBE0": 1.21, "HISS": 1.34, "HSE06, relaxed": 1.17}, "barrier's_range_across_methods": {"eV": 0.31, "percent_of_their_mean": 26}, "zero-point_change_eV": -0.05, "rates": {"100 °C": {"prefactor_THz": 550.0, "log10_of_the_rate_per_second": {"r²SCAN": 0.8, "HSE06": -1.3, "DD-PBE0": -1.6, "HISS": -3.4, "HSE06, relaxed": -1.1}, "range_in_decades": 4.2}, "250 °C": {"prefactor_THz": 490.0, "log10_of_the_rate_per_second": {"r²SCAN": 4.7, "HSE06": 3.3, "DD-PBE0": 3.0, "HISS": 1.8, "HSE06, relaxed": 3.4}, "range_in_decades": 3.0}, "400 °C": {"prefactor_THz": 460.0, "log10_of_the_rate_per_second": {"r²SCAN": 6.9, "HSE06": 5.8, "DD-PBE0": 5.6, "HISS": 4.6, "HSE06, relaxed": 5.9}, "range_in_decades": 2.3}}}, {"hop": "the vacancy moves", "saddles_on_the_way": 2, "film's_change": {"furthest_move": "O by 2.64 Å", "move_over_0.5_Å": "2 O and 1 In", "bonds_broken": "2 In–O, 1 Ga–O and 1 Zn–O", "bonds_made": "1 In–O, 1 Ga–O and 1 Zn–O"}, "saddle": {"its_unstable_mode_moves_most": "O", "moving_O's_metals": "Ga at 1.73 Å (4 O), In at 2.02 Å (5 O), In at 2.33 Å (6 O)", "atoms_within_3.5_Å_of_the_moving_O_xyz": "O 0.00 0.00 0.00; Ga -1.33 0.14 -1.09; In 0.45 -0.63 1.86; In 0.84 2.14 -0.32; O 2.15 0.74 0.71; O -0.48 1.43 -2.14; O 0.76 -2.59 0.98; Ga 0.63 -2.73 -0.89; O -2.76 1.16 -0.39; Zn 2.96 -0.38 -0.63; O -1.49 -1.15 2.41; O -2.40 -1.13 -1.83; O 2.02 -1.89 -1.72", "imaginary_wavenumber_cm⁻¹": 112}, "end": {"metals_about_the_emptied_site": "In3Ga"}, "end_over_the_start_eV": {"r²SCAN": 0.05, "HSE06": 0.04, "DD-PBE0": 0.03, "HISS": 0.0, "HSE06, relaxed": 0.04}, "barrier_eV": {"r²SCAN": 1.21, "HSE06": 1.21, "DD-PBE0": 1.21, "HISS": 1.18, "HSE06, relaxed": 1.19}, "barrier's_range_across_methods": {"eV": 0.03, "percent_of_their_mean": 3}, "zero-point_change_eV": 0.01, "rates": {"100 °C": {"prefactor_THz": 11.0, "log10_of_the_rate_per_second": {"r²SCAN": -3.3, "HSE06": -3.3, "DD-PBE0": -3.2, "HISS": -2.9, "HSE06, relaxed": -3.1}, "range_in_decades": 0.4}, "250 °C": {"prefactor_THz": 13.0, "log10_of_the_rate_per_second": {"r²SCAN": 1.4, "HSE06": 1.5, "DD-PBE0": 1.5, "HISS": 1.7, "HSE06, relaxed": 1.6}, "range_in_decades": 0.3}, "400 °C": {"prefactor_THz": 13.0, "log10_of_the_rate_per_second": {"r²SCAN": 4.0, "HSE06": 4.1, "DD-PBE0": 4.1, "HISS": 4.3, "HSE06, relaxed": 4.2}, "range_in_decades": 0.2}}}]}, {"charge": "0", "start": {"vacant_O_site_in_the_perfect_film": {"its_metals_(and_how_many_O_each_has)": "Zn at 1.98 Å (5 O), Ga at 2.03 Å (5 O), In at 2.24 Å (6 O), In at 2.26 Å (6 O)", "Bader_charge_e": -1.3, "electron's_potential_energy_over_the_mean_at_O_eV": 0.31}, "trapped_electrons": {"of_the_highest_filled_level": "In with 4 O has 26% (and gains 0.76 e), In with 5 O has 9% (and gains 0.27 e)", "closest_of_those_metals": "In–In at 2.82 Å, against 3.43 in the perfect film"}}, "search": "15 relaxations at neighbouring places, 13 NEBs and 14 saddles", "ionising": "It can give electrons to the conduction band. In r²SCAN the lowest such way found has its top 0.53 eV over the start. That is only an upper bound, and has no rate, since the band lies well over its true edge at this k-point.", "hops": "None with a converged saddle and its electrons trapped all the way was found within about 3.5 eV, which doesn't show that there is none."}], "note_on_the_runs": "A run of rough relaxations has up to four, with the time of all and the steps of the longest.", "run_times": ["rough r²SCAN relaxations of a search, in our DFT code, 19 runs (170 atoms): 132 to 689 s each on 8 vCPUs (AMD EPYC, Intel Xeon).", "rough r²SCAN bands, with their saddles and descents, in our DFT code, 107 runs (170 atoms): 133 to 3,737 s each on 8 vCPUs (AMD EPYC, Intel Xeon).", "r²SCAN saddle search and single point, in our DFT code, 4 runs (170 atoms): 300 to 751 s each on 8 vCPUs (AMD EPYC, Intel Xeon).", "single points in HSE06, DD-PBE0, HISS, with the search for lower states, in our DFT code, 6 runs (170 atoms): 38 to 55 s each on one H200.", "HSE06 saddle search and single point, in our DFT code, 3 runs (170 atoms): 28 to 30 s each on one H200.", "r²SCAN relaxation and single point, in our DFT code, 3 runs (170 atoms): 244 to 259 s each on 8 vCPUs (AMD EPYC).", "HSE06 relaxation and single point, in our DFT code, 3 runs (170 atoms): 27 to 32 s each on one H200.", "the whole cell's rough r²SCAN force constants, by finite differences, in our DFT code, 4 runs (170 atoms): 176 to 202 s each on one H200."]}